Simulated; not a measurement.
{"title": "Diffusion of Ru through V₂AlC, as an interstitial", "series": ["Guests in V₂AlC, between the sites", "Ru in conducting carbides, between the sites"], "method": "Plane-wave PAW DFT in our DFT code, in a neutral periodic cell of the ideal crystal, of fixed size, at 0 K, with no zero-point energy or spin–orbit coupling. The learned potential PET-OMat-S 1.0 proposed starting structures, and gives none of the values. r²SCAN relaxed them with quicker settings: a 2×2×2 k-mesh, a smearing of 0.2 eV, coarser grids, larger cores for a host's late metals, and plane waves that fade out around 390 eV. r²SCAN's energies are single points at those structures, on a 6×6×5 mesh (interpolated from a coarser one) with that cutoff at 450 eV and a search for lower electronic and magnetic states, and are extrapolated from a smearing of 0.1 eV to none. PBEsol, RPBE and optB86b-vdW gave single points on the coarse mesh, with spin only where r²SCAN has moments and with those structures stretched to each one's own lattice, and take r²SCAN's correction for the mesh. HSE06 did likewise at r²SCAN's lattice, for r²SCAN's lowest form and highest saddle alone, though a hybrid on so coarse a mesh is unreliable in a conductor.", "search": "The potential found 20 forms and tried 69 paths between them. r²SCAN then made 18 relaxations, screened the saddles that could matter by single points, and made 14 climbing-image elastic bands, from bent starts. No saddle's vibrations were calculated. The search lets the guest push out a host atom that stays near, but adds no other defect to the ideal crystal. This is diffusion through the perfect lattice, while in a real film grain boundaries are often much faster.", "definitions": "The migration barrier is the highest saddle of the lowest path found on which the guest can travel without end, over the defect's lowest form. The highest saddle over the guest's own element is the solution energy plus the barrier. The guest comes from hexagonal close-packed Ru. The host's formation energy takes its carbon from diamond. A relaxation volume is by how much the defect would swell the crystal at a fixed shape (which the bulk modulus also assumes), and directions are on the conventional cell's three axes.", "known_errors": "Interstitials' barriers in compounds haven't been checked against measurements. In tests, a final mesh 1.6 times as dense moved 9 barriers by 0.01 eV on average (0.4% of their size, and 0.03 eV at most), and 21 vacancies' formation energies by 0.03 eV on average (1.4% of their size, and 0.13 eV at most). Cells of twice the size moved 14 barriers by 0.09 eV on average (3.0% of their size, and 0.39 eV at most), and 12 vacancies' formation energies by 0.07 eV on average (2.3% of their size, and 0.29 eV at most). VASP in our DFT code's place moved 7 barriers by 0.01 eV on average (0.3% of their size, and 0.02 eV at most), and 4 vacancies' formation energies by 0.01 eV on average (0.3% of their size, and 0.02 eV at most). The search can miss a lower path or form. Of 53 routes that a test searched again, twice as hard and with other potentials, 4 ended with a saddle or a resting form over 0.1 eV lower, and 2 with one that much higher, by up to 23% of the barrier. ", "host": {"name": "V₂AlC", "structure": "layered MAX phase", "space_group": "P6_3/mmc (194)", "r²SCAN lattice constants, Å": [2.886, 2.886, 13.119], "r²SCAN bulk modulus, GPa": 185, "supercell": "128 sites, at least 11.54 Å from their images", "formation energy, eV per atom": {"r²SCAN": -0.62, "PBEsol": -0.58, "RPBE": -0.56, "optB86b-vdW": -0.57}}, "values": {"migration barrier, eV": {"r²SCAN": 0.42, "PBEsol": 0.41, "RPBE": 0.37, "optB86b-vdW": 0.41, "HSE06": 0.41}, "solution energy, eV": {"r²SCAN": 2.96, "PBEsol": 3.08, "RPBE": 2.78, "optB86b-vdW": 2.87}, "highest saddle over the guest's own element, eV": {"r²SCAN": 3.38, "PBEsol": 3.48, "RPBE": 3.15, "optB86b-vdW": 3.28}, "directions": "That barrier is for travel within the (0 0 1) plane or any equivalent.", "migration barrier in all three dimensions (an upper bound), eV": {"r²SCAN": 6.32, "PBEsol": 6.08, "RPBE": 5.87, "optB86b-vdW": 6.11}, "agreement": "r²SCAN, PBEsol, RPBE and optB86b-vdW put the migration barrier from 0.37 to 0.42 eV, a spread of 12% of r²SCAN's value."}, "rates": {"about": "Each is log₁₀ of a rate in s⁻¹, as ν exp(−E/kT) with that functional's energy. ν is 2.3 THz, the frequency in a sine-shaped well of the limiting hop's r²SCAN height, length and mass. That leaves out the entropy and the number of equivalent hops, which can add two or more decades, and an error of 0.1 eV is 0.75 decades at 400 °C.", "one interstitial's passages over the highest saddle": {"100 °C": {"r²SCAN": 6.7, "PBEsol": 6.9, "RPBE": 7.4, "optB86b-vdW": 6.8}, "400 °C": {"r²SCAN": 9.2, "PBEsol": 9.3, "RPBE": 9.6, "optB86b-vdW": 9.3}, "800 °C": {"r²SCAN": 10.4, "PBEsol": 10.4, "RPBE": 10.6, "optB86b-vdW": 10.4}}}, "the lowest form, in r²SCAN": {"form": "The guest lies off the sites, 0.94 Å from the nearest. Empty or shared site: Al (0.9 Å from the guest). An atom of Al lies off the sites, 2.22 Å from the guest.", "guest's nearest atoms' distances, Å": {"Al": [2.22, 2.3, 2.49, 2.61], "V": [2.46, 2.46, 2.82, 2.82]}, "guest's moment, μB": 0.0, "relaxation volume, Å³": 16.4, "atoms around the guest (x y z from it, Å)": "Al 1.54 -1.61 0.00; Al -1.31 1.89 0.00; V -1.14 -0.01 2.18; V -1.14 -0.01 -2.18; Al 1.85 1.66 0.00; Al -2.46 -0.85 0.00; V 1.80 -0.04 2.17; V 1.80 -0.04 -2.17; V 0.32 2.42 -2.13; V 0.32 2.42 2.13; V 0.34 -2.55 2.13; V 0.34 -2.55 -2.13; C 0.34 0.78 3.29; C 0.34 0.78 -3.29"}, "the highest saddle, in r²SCAN": {"on a hop in which": "the guest moves 1.69 Å, an atom of Al moves 1.36 Å and an atom of Al moves 1.36 Å", "guest's nearest atoms' distances, Å": {"Al": [2.18, 2.2, 2.31], "V": [2.55, 2.59, 2.75, 2.79]}, "guest's moment, μB": 0.0, "relaxation volume, Å³": 17.9, "atoms around the guest (x y z from it, Å)": "Al 2.10 0.58 -0.04; Al -2.08 0.72 -0.04; Al -0.14 -2.30 -0.03; V -0.10 1.38 2.14; V -0.09 1.38 -2.19; V 1.35 -1.10 2.13; V 1.35 -1.10 -2.18; V -1.52 -1.09 2.13; V -1.52 -1.09 -2.18; Al -0.06 2.92 -0.03; C -0.09 -0.27 3.27; C -0.09 -0.27 -3.32; Al 2.82 -2.03 -0.03"}, "path": {"about": "Energies here are r²SCAN's with the quicker settings, over form A, which is the lowest with the final ones. These hops can be repeated without end, and each round advances the guest by 2.89 Å along [1 1 0] on average.", "forms": {"A": {"energy, eV": 0.0, "form": "The guest lies off the sites, 0.94 Å from the nearest. Empty or shared site: Al (0.9 Å from the guest). An atom of Al lies off the sites, 2.22 Å from the guest."}}, "hops": [{"from": "A", "to": "A", "in which": "the guest moves 1.69 Å, an atom of Al moves 1.36 Å and an atom of Al moves 1.36 Å", "top, eV": 0.42}, {"from": "A", "to": "A", "in which": "the guest moves 1.2 Å", "top, eV": 0.27}]}, "run_times": ["r²SCAN relaxation of the perfect supercell, in our DFT code (128 atoms): 65 s on 16 vCPUs (AMD EPYC).", "r²SCAN single points at the full cutoff, on the fine mesh with a search for lower electronic states, and on the coarse mesh, in our DFT code, 5 runs (128 to 129 atoms): 1,076 to 2,628 s each on 16 vCPUs (AMD EPYC, Intel Xeon).", "single points in PBEsol, RPBE, optB86b-vdW, in our DFT code, 2 runs (128 to 129 atoms): 137 to 1,098 s each on 8 vCPUs (AMD EPYC).", "relaxations of a reference crystal or molecule in each functional, in our DFT code, 10 runs (1 to 8 atoms): 5 to 43 s each on 8 vCPUs (AMD EPYC).", "a search for forms and paths with the learned potential PET-OMat-S 1.0, which only proposes structures (129 atoms): 2,045 s on 8 vCPUs (Intel Xeon).", "a stretch of the search for the lowest path, which is many r²SCAN relaxations and elastic bands, in our DFT code, 4 runs (129 atoms): 817 to 3,035 s each on 16 vCPUs (AMD EPYC).", "r²SCAN single points at the full cutoff, on the fine mesh with a search for lower electronic states, and on the coarse mesh, in our DFT code (129 atoms): 1,286 s on 32 vCPUs (AMD EPYC).", "single points in HSE06, in our DFT code (129 atoms): 48 s on one H200."]}